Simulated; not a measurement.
{"formula": "La3Pd4Ga7", "space_group": "C2/m", "property": "Bader charges", "method": {"name": "r²SCAN, with Bader's analysis of the density", "program": "our DFT code", "known_error": "In our tests on over 100 crystals, our DFT code's and VASP's mean charges of an element differed by 0.01 e in the median, and by about 0.3 e at most, in perchlorates, where our DFT code's match a calculation with all the electrons."}, "notes": ["Sites are numbered by element in the order of the structure's list, and are given only where an element's atoms differ by 0.05 e or more.", "A Bader charge is not an oxidation state: in a salt it's usually smaller, and in an alloy it also counts how the atoms share the space.", "Our own script averages the atoms' charges, and gives any maximum of the density on a bond between two like atoms of a non-metal or metalloid to those atoms.", "Electrons between the atoms, as in an electride, count as an atom's unless the density has a maximum there."], "structure": {"cell": {"a": 15.885, "b": 4.453, "c": 9.346, "beta": 123.55}, "sites": [["La", "2a", 0, 0, 0], ["La", "4i", 0.3088, 0, 0.306], ["Pd", "4i", 0.1236, 0, 0.8545], ["Pd", "4i", 0.3426, 0, 0.7098], ["Ga", "2c", 0, 0, 0.5], ["Ga", "4i", 0.1509, 0, 0.4256], ["Ga", "4i", 0.325, 0, 0.9707], ["Ga", "4i", 0.501, 0, 0.7132]], "relaxed_in": "r²SCAN", "starting_structure": "a guess, made by putting other elements into a known structure and scaling its cell"}, "values": {"mean_charges_e": {"La": 1.49, "Pd": -1.0, "Ga": -0.07}, "charges_of_unlike_sites_e": {"La1": 1.57, "La2": 1.46, "Pd1": -0.93, "Pd2": -1.07, "Ga1": -0.23, "Ga2": -0.07, "Ga3": -0.01, "Ga4": -0.04}, "mean_basin_volumes_Å3": {"La": 21.3, "Pd": 21.8, "Ga": 17.8}}, "ground_state": {"method": "r²SCAN", "program": "our DFT code", "energy_above_hull_meV_per_atom": 61, "magnetic_order": "none"}, "run_times": {"this_property": ["Our DFT code, r²SCAN single point with Bader charges (14 atoms, 360 k-points): 17 s on 16 vCPUs (AMD EPYC)."]}}